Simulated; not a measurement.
{"material": "amorphous Si₅₈Al₂₅La₁₇ oxynitride with 39% N", "family": "silicate, aluminate and oxynitride glasses", "design": {"Al": 25, "Mg": 0, "Sr": 0, "La": 17, "Y": 0, "Sc": 0, "Ta": 0, "Ti": 0, "nitrogen": 39}, "nominal_atomic_percent": {"Si": 23.22, "Al": 10.01, "La": 6.81, "O": 36.58, "N": 23.39}, "method": "One small cell of this glass, which a learned potential quenched from the melt. r²SCAN in the DFT code relaxed the atoms without spin, in a cell whose volume the potential had set, and HSE06 was run on the result. A gap lies between a cell's highest filled and lowest empty levels at Γ, so tail and defect states count. The formation energy is from the elements' crystals and O₂ and N₂ molecules, with no correction. The quench is many orders of magnitude faster than any real melt's, and the glass has no hydrogen or pores, so a deposited film may be denser or lighter. This composition may crystallise, unmix or lose nitrogen when it is really melted.", "check_against_measurements": "None of these values has been checked against measurements.", "atoms_in_the_cell": {"Al": 8, "La": 6, "N": 18, "O": 30, "Si": 18}, "shows_crystalline_order": false, "formation_energy_ev_per_atom": -2.355, "r2scan_gap_ev": 2.804, "hse06_gap_ev": 4.063, "relaxation": {"converged": true, "steps": 7, "energy_change_ev": -0.161, "largest_force_left_ev_per_angstrom": 0.014}, "structure_from_the_learned_potential": {"cubic_cell_side_angstrom": 10.141, "positions_angstrom": {"Al": [[9.094, 0.836, 6.966], [6.756, 1.515, 9.138], [8.231, 5.546, 4.489], [9.619, 8.246, 4.525], [4.521, 8.98, 7.65], [1.456, 3.977, 7.337], [8.438, 3.735, 7.307], [1.865, 9.448, 7.059]], "La": [[1.414, 1.388, 9.486], [2.429, 6.322, 10.14], [5.021, 5.946, 2.668], [7.619, 9.936, 2.393], [4.113, 9.691, 1.418], [4.262, 2.136, 6.949]], "N": [[2.833, 3.378, 8.455], [5.984, 8.274, 6.694], [7.38, 7.727, 9.133], [5.484, 3.012, 9.168], [1.343, 2.039, 3.232], [8.608, 2.64, 2.933], [5.941, 3.648, 2.562], [1.382, 5.689, 6.488], [1.591, 9.918, 1.236], [7.819, 8.461, 4.425], [10.009, 3.77, 8.347], [10.139, 9.406, 3.113], [8.122, 5.382, 2.608], [7.797, 3.747, 0.332], [9.605, 5.786, 0.3], [8.501, 4.004, 5.497], [2.848, 9.786, 3.694], [10.018, 6.384, 4.142]], "O": [[4.631, 7.981, 9.196], [8.964, 1.311, 5.303], [2.273, 4.586, 4.137], [3.604, 4.485, 0.7], [9.499, 8.486, 0.382], [3.469, 1.781, 0.415], [3.275, 0.213, 7.929], [8.478, 9.452, 7.414], [6.0, 0.05, 8.263], [0.66, 0.574, 7.417], [3.567, 7.289, 1.519], [4.992, 8.105, 4.192], [7.253, 4.76, 8.077], [9.603, 6.946, 8.083], [0.598, 8.335, 6.017], [3.339, 8.798, 6.161], [6.579, 6.179, 4.864], [0.071, 2.857, 0.727], [2.015, 2.829, 5.963], [5.502, 0.878, 2.832], [7.206, 0.712, 0.443], [7.963, 2.002, 7.831], [5.861, 5.731, 0.019], [0.839, 7.101, 1.87], [6.087, 8.036, 1.358], [2.646, 7.02, 4.351], [0.533, 4.509, 2.398], [6.519, 2.231, 4.79], [1.806, 7.964, 8.167], [3.971, 2.573, 4.297]], "Si": [[3.859, 3.216, 9.85], [7.077, 8.868, 7.832], [8.173, 2.573, 4.675], [2.339, 2.969, 4.359], [5.452, 2.351, 3.506], [0.778, 7.118, 7.181], [6.434, 7.821, 5.122], [8.978, 7.189, 9.571], [0.477, 8.681, 1.596], [7.549, 3.838, 2.074], [5.968, 7.393, 10.003], [9.428, 4.105, 9.924], [3.397, 8.473, 4.542], [0.11, 2.946, 2.406], [6.541, 4.364, 9.453], [9.776, 5.876, 2.249], [1.471, 0.255, 2.972], [1.485, 5.911, 4.766]]}}, "structure_relaxed_by_dft": {"cubic_cell_side_angstrom": 10.141, "positions_angstrom": {"Al": [[9.105, 0.818, 6.926], [6.834, 1.513, 9.17], [8.202, 5.545, 4.493], [9.58, 8.245, 4.534], [4.524, 8.981, 7.656], [1.468, 3.985, 7.338], [8.449, 3.744, 7.289], [1.857, 9.434, 7.088]], "La": [[1.393, 1.392, 9.488], [2.418, 6.266, 0.05], [5.13, 5.974, 2.637], [7.607, 9.955, 2.429], [4.082, 9.66, 1.419], [4.272, 2.174, 6.983]], "N": [[2.844, 3.363, 8.472], [5.983, 8.284, 6.699], [7.384, 7.747, 9.131], [5.494, 2.995, 9.189], [1.35, 2.053, 3.235], [8.626, 2.657, 2.909], [5.954, 3.648, 2.547], [1.359, 5.691, 6.491], [1.586, 9.92, 1.248], [7.787, 8.44, 4.427], [10.022, 3.775, 8.34], [10.134, 9.407, 3.124], [8.094, 5.404, 2.607], [7.808, 3.746, 0.31], [9.593, 5.797, 0.301], [8.501, 3.998, 5.478], [2.835, 9.788, 3.721], [9.99, 6.384, 4.148]], "O": [[4.632, 7.989, 9.205], [8.993, 1.304, 5.268], [2.253, 4.593, 4.155], [3.616, 4.44, 0.738], [9.514, 8.493, 0.353], [3.478, 1.742, 0.405], [3.268, 0.202, 7.959], [8.479, 9.443, 7.378], [6.027, 0.061, 8.295], [0.673, 0.587, 7.395], [3.523, 7.265, 1.549], [4.968, 8.11, 4.204], [7.242, 4.756, 8.048], [9.572, 6.916, 8.062], [0.574, 8.33, 6.03], [3.322, 8.773, 6.189], [6.53, 6.159, 4.864], [0.103, 2.906, 0.727], [2.058, 2.826, 5.97], [5.447, 0.898, 2.764], [7.38, 0.734, 0.443], [7.991, 1.999, 7.799], [5.853, 5.728, 10.126], [0.807, 7.116, 1.89], [6.069, 8.0, 1.349], [2.59, 7.047, 4.36], [0.534, 4.54, 2.415], [6.552, 2.166, 4.726], [1.77, 7.957, 8.192], [3.989, 2.606, 4.291]], "Si": [[3.877, 3.183, 9.884], [7.083, 8.884, 7.834], [8.202, 2.567, 4.649], [2.36, 2.983, 4.359], [5.46, 2.344, 3.475], [0.759, 7.124, 7.188], [6.406, 7.799, 5.129], [8.981, 7.192, 9.56], [0.454, 8.691, 1.595], [7.556, 3.845, 2.054], [5.974, 7.389, 9.978], [9.434, 4.125, 9.908], [3.381, 8.466, 4.572], [0.121, 2.976, 2.407], [6.546, 4.361, 9.435], [9.755, 5.896, 2.267], [1.461, 0.256, 2.991], [1.459, 5.923, 4.771]]}}, "run_times": ["a learned potential's quench at 7 K/ps in LAMMPS, 4 melts to a run, 4 runs (397 to 402 atoms): 3,137 to 4,922 s each on 4 vCPUs (AMD EPYC, Intel Xeon).", "a learned potential's quench of 6 small cells in LAMMPS (80 atoms): 243 s on 4 vCPUs (AMD EPYC).", "r²SCAN relaxation, 6 runs (80 atoms): 21 to 52 s each on 16 vCPUs (AMD EPYC).", "r²SCAN single point, 6 runs (80 atoms): 7 to 14 s each on 16 vCPUs (AMD EPYC, Intel Xeon).", "HSE06 single point, 6 runs (80 atoms): 12 to 23 s each on 16 vCPUs (AMD EPYC)."]}